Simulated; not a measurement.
{"series": "Single impacts of Ar at 15 eV on bare faces of the class: oxide, along the normal, aimed at a point 0.1 Å from the highest atom of the first element in the host's formula", "what_changes": "the material or face, and with it the cell", "about": "These values are gathered from the members' own records, and the series may have further members that aren't given here. A pair of members is compared in the methods that have both. The methods disagree on it if two put it in opposite orders, each by more than any stated margin, and it's otherwise too close to tell if one is within that margin. Signs are counted likewise. A percentage is null where the mean size is within the margin. Agreement between methods doesn't show that they're right.", "quantities": [{"quantity": "the share of its energy that the projectile takes away, in %", "methods_and_checks": ["Each value is from one trajectory of a neutral atom into a slab at rest, by Born–Oppenheimer dynamics in VASP in the functional that is named. It hasn't been checked against measurements. The periodic cells are small, which can change what leaves and the damage. Such cells were tested against much larger ones with Ar, on a learned potential. Where either cell lost an atom off its top, both lost as many in about 70%. The counts of broken bonds differed by 28% of their mean. Bonds are judged by distance."], "members": [{"member": "bare MgO(100)", "note": "In r²SCAN: The Ar is reflected, and keeps 3.33 eV (22.2% of its energy). Nothing else leaves within 217 fs. No bond is left broken or new. Its own record lists a doubt.", "r²SCAN": 22.2}, {"member": "bare amorphous Al₂O₃", "note": "In r²SCAN: The Ar is reflected, and keeps 1.21 eV (8.1% of its energy). Nothing else leaves within 192 fs. Once relaxed, atoms of the slab that have moved by over 1 Å: none. The furthest move is 0.92 Å. Bonds between its remaining atoms that are broken: 1 Al–O. New ones: 3 Al–O (1.84 to 1.96 Å). Its own record lists a doubt.", "r²SCAN": 8.1}, {"member": "bare amorphous InGaZnO₄", "note": "In r²SCAN: The Ar is reflected, and keeps 5.58 eV (37.2% of its energy). Nothing else leaves within 218 fs. Once relaxed, atoms of the slab that have moved by over 1 Å: 1 In and 3 O (the deepest began 5.0 Å beneath the host's top). The furthest move is 1.97 Å. Bonds between its remaining atoms that are broken: 1 Ga–O. New ones: 5 In–O, 1 Ga–O and 1 Zn–O (1.98 to 2.58 Å).", "r²SCAN": 37.2}, {"member": "bare monoclinic HfO₂(-111)", "note": "In r²SCAN: The Ar is reflected, and keeps 7.28 eV (48.5% of its energy). Nothing else leaves within 154 fs. No bond is left broken or new.", "r²SCAN": 48.5}]}, {"quantity": "the projectile's greatest depth beneath the host's highest atom, in Å", "methods_and_checks": ["Each value is from one trajectory of a neutral atom into a slab at rest, by Born–Oppenheimer dynamics in VASP in the functional that is named. It hasn't been checked against measurements."], "members": [{"member": "bare MgO(100)", "note": "Its own record lists a doubt.", "r²SCAN": -1.16}, {"member": "bare amorphous Al₂O₃", "note": "Its own record lists a doubt.", "r²SCAN": -0.83}, {"member": "bare amorphous InGaZnO₄", "r²SCAN": -0.44}, {"member": "bare monoclinic HfO₂(-111)", "r²SCAN": -0.75}]}, {"quantity": "the greatest kinetic energy of any of the slab's atoms, in eV", "methods_and_checks": ["Each value is from one trajectory of a neutral atom into a slab at rest, by Born–Oppenheimer dynamics in VASP in the functional that is named. It hasn't been checked against measurements."], "members": [{"member": "bare MgO(100)", "note": "Its own record lists a doubt.", "r²SCAN": 6.87}, {"member": "bare amorphous Al₂O₃", "note": "Its own record lists a doubt.", "r²SCAN": 8.23}, {"member": "bare amorphous InGaZnO₄", "r²SCAN": 5.96}, {"member": "bare monoclinic HfO₂(-111)", "r²SCAN": 5.85}]}, {"quantity": "the potential energy at the step with the greatest force on the projectile, in eV", "methods_and_checks": ["Single points in VASP on structures from one r²SCAN trajectory for each member, counted from the slab at rest and the projectile far away. All the methods share those structures, and what an impact leaves is partly chance, so their agreement doesn't make a jump between members a trend. No such energy has been checked against a measurement."], "members": [{"member": "bare MgO(100)", "note": "Its own record lists a doubt.", "r²SCAN": 7.4, "r²SCAN+rVV10": 7.24, "PBEsol": 7.07, "RPBE": 8.07}, {"member": "bare amorphous Al₂O₃", "note": "Its own record lists a doubt.", "r²SCAN": 8.42, "r²SCAN+rVV10": 8.3, "PBEsol": 8.12, "RPBE": 9.1}, {"member": "bare amorphous InGaZnO₄", "r²SCAN": 10.71, "r²SCAN+rVV10": 10.58, "PBEsol": 10.21, "RPBE": 11.46}, {"member": "bare monoclinic HfO₂(-111)", "r²SCAN": 12.52, "r²SCAN+rVV10": 12.35, "PBEsol": 11.97, "RPBE": 13.34}], "agreement": {"margin": 0.2, "all methods": {"on_each_member's_sign": {"agree": 4, "disagree": 0}, "on_each_pair's_order": {"agree": 6, "disagree": 0}}, "r²SCAN+rVV10 against r²SCAN": {"on_each_member's_sign": {"agree": 4, "disagree": 0}, "on_each_pair's_order": {"agree": 6, "disagree": 0}, "mean_difference": -0.145, "mean_absolute_difference_as_percent_of_the_mean_size": 1.5, "mean_absolute_difference_in_changes_between_members_as_percent_of_their_mean_size": 1.0}, "PBEsol against r²SCAN": {"on_each_member's_sign": {"agree": 4, "disagree": 0}, "on_each_pair's_order": {"agree": 6, "disagree": 0}, "mean_difference": -0.42, "mean_absolute_difference_as_percent_of_the_mean_size": 4.3, "mean_absolute_difference_in_changes_between_members_as_percent_of_their_mean_size": 5.2}, "RPBE against r²SCAN": {"on_each_member's_sign": {"agree": 4, "disagree": 0}, "on_each_pair's_order": {"agree": 6, "disagree": 0}, "mean_difference": 0.73, "mean_absolute_difference_as_percent_of_the_mean_size": 7.5, "mean_absolute_difference_in_changes_between_members_as_percent_of_their_mean_size": 2.9}}}, {"quantity": "the lasting energy of the relaxed slab and of all that left it, in eV", "methods_and_checks": ["Single points in VASP on structures from one r²SCAN trajectory for each member, counted from the slab at rest and the projectile far away. All the methods share those structures, and what an impact leaves is partly chance, so their agreement doesn't make a jump between members a trend. No such energy has been checked against a measurement. The periodic cells are small, which can change what leaves and the damage. Such cells were tested against much larger ones with Ar, on a learned potential. Where either cell lost an atom off its top, both lost as many in about 70%. The counts of broken bonds differed by 28% of their mean. Bonds are judged by distance."], "members": [{"member": "bare MgO(100)", "note": "No bond is left broken or new. Its own record lists a doubt."}, {"member": "bare amorphous Al₂O₃", "note": "Its own record lists a doubt.", "r²SCAN": 0.46, "r²SCAN+rVV10": 0.43, "PBEsol": 0.36, "RPBE": 0.55}, {"member": "bare amorphous InGaZnO₄", "r²SCAN": 0.81, "r²SCAN+rVV10": 0.65, "PBEsol": 0.73, "RPBE": 1.74}, {"member": "bare monoclinic HfO₂(-111)", "note": "No bond is left broken or new."}], "agreement": {"margin": 0.3, "all methods": {"on_each_member's_sign": {"agree": 2, "disagree": 0}, "on_each_pair's_order": {"agree": 0, "disagree": 0, "too_close_to_tell": 1}}, "r²SCAN+rVV10 against r²SCAN": {"on_each_member's_sign": {"agree": 2, "disagree": 0}, "on_each_pair's_order": {"agree": 0, "disagree": 0, "too_close_to_tell": 1}, "mean_difference": -0.095, "mean_absolute_difference_as_percent_of_the_mean_size": 15.0, "mean_absolute_difference_in_changes_between_members_as_percent_of_their_mean_size": 37.1}, "PBEsol against r²SCAN": {"on_each_member's_sign": {"agree": 2, "disagree": 0}, "on_each_pair's_order": {"agree": 1, "disagree": 0}, "mean_difference": -0.09, "mean_absolute_difference_as_percent_of_the_mean_size": 14.2, "mean_absolute_difference_in_changes_between_members_as_percent_of_their_mean_size": 5.7}, "RPBE against r²SCAN": {"on_each_member's_sign": {"agree": 2, "disagree": 0}, "on_each_pair's_order": {"agree": 1, "disagree": 0}, "mean_difference": 0.51, "mean_absolute_difference_as_percent_of_the_mean_size": 80.3, "mean_absolute_difference_in_changes_between_members_as_percent_of_their_mean_size": 240.0}}}]}